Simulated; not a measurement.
{"property": "segregation of a dopant, solute or vacancy to a planar fault", "host": "Ru", "host_structure": "hcp", "fault": "coherent twin boundary on (1 0 -1 2)", "guest": "Ga on a site of Ru", "series": ["Guests on sites of Ru at the coherent twin boundary on (1 0 -1 2) in hcp Ru"], "definition": "A segregation energy is that of the cell with the guest at a site, less that with it at the reference, 8.2 Å from the fault's middle. A negative one means that the fault binds the guest. The crystal is mirrored across the boundary.", "method": "r²SCAN, with plane waves and PAW, in a fixed periodic cell of 264 sites, in which the faults lie 17 Å apart and the guest 10.3 Å from its images. The learned potential PET-MAD, which knows no charge, relaxed 15 starts, with the guest or its neighbours pushed off each site. r²SCAN relaxed every atom, from each ideal site, keeping each start's symmetry. The plane waves faded out smoothly about a cutoff of 450 eV, with Gaussian smearing of 0.2 eV, and energies are taken to zero width. It was relaxed on 3×3×1 k-points, and its energy is on 6×6×2. The DFT code's search for lower electronic states ran on each final structure, on the coarser mesh, and included magnetic ones. PBEsol and RPBE repeated the main sites as single points on r²SCAN's structures, at 360 and 360 eV. The structures were scaled by 0.996 for PBEsol and 1.011 for RPBE, which brings the pure host to that functional's own volume. There is no spin–orbit coupling, and no vibration or temperature. Neighbours are listed out to 3.22 Å, or to 1.22 times the nearest one's distance if that is more.", "known_errors": "These segregation energies haven't been checked against measurements. Wider or longer cells, or denser k-meshes, moved the energies of ten substitutional solutes in nonmagnetic elemental metals by 0.005 eV (5%) on average, and at most by 0.02. Larger cells weren't tried in compounds. A search with three times the starts and no symmetry changed one of 13 cases drawn at random, none of them an interstitial, by over 0.01 eV. That was Ni in TiN, by 0.06, which can leave its site in several directions. A metal's expansion is an estimate, corrected by the finer mesh's stress and a guessed stiffness, and can differ by 0.05 Å from its relaxed structure's.", "doubts": ["Some of these results are doubtful; see the notes after them."], "segregation_energy_on_the_tighter_site_in_the_fault's_middle_plane_eV": {"r2SCAN": -0.568, "PBEsol": -0.587, "RPBE": -0.496}, "agreement": "The methods agree on the sign. They span 0.091, or 17% of their mean size.", "sites": [{"height_ang": 0.0, "segregation_energy_eV": {"r2SCAN": -0.568, "PBEsol": -0.587, "RPBE": -0.496}, "r2SCAN": {"without_the_guest": {"neighbours_ang": "4 Ru at 2.530, 1 Ru at 2.589, 4 Ru at 2.641, 2 Ru at 2.704", "bader_charge_e": -0.01}, "neighbours_ang": "4 Ru at 2.541, 4 Ru at 2.608, 1 Ru at 2.679, 2 Ru at 2.777", "move_off_the_site_ang": 0.07, "bader_charge_e": 0.42, "segregation_on_the_coarser_mesh_eV": -0.576}}, {"height_ang": 0.0, "segregation_energy_eV": {"r2SCAN": -0.026, "PBEsol": -0.058, "RPBE": -0.066}, "r2SCAN": {"without_the_guest": {"neighbours_ang": "1 Ru at 2.589, 4 Ru at 2.669, 2 Ru at 2.704, 4 Ru at 2.928, 2 Ru at 2.934", "bader_charge_e": 0.01}, "neighbours_ang": "1 Ru at 2.595, 2 Ru at 2.685, 4 Ru at 2.713, 6 Ru at 2.976", "move_off_the_site_ang": 0.04, "bader_charge_e": 0.44, "segregation_on_the_coarser_mesh_eV": -0.028}}, {"height_ang": -1.31, "segregation_energy_eV": {"r2SCAN": -0.218}, "r2SCAN": {"without_the_guest": {"neighbours_ang": "1 Ru at 2.619, 2 Ru at 2.641, 2 Ru at 2.647, 2 Ru at 2.669, 2 Ru at 2.704, 2 Ru at 2.715, 1 Ru at 2.802", "bader_charge_e": -0.01}, "neighbours_ang": "2 Ru at 2.616, 2 Ru at 2.665, 1 Ru at 2.680, 2 Ru at 2.718, 2 Ru at 2.742, 2 Ru at 2.755, 1 Ru at 2.909", "move_off_the_site_ang": 0.07, "bader_charge_e": 0.43, "segregation_on_the_coarser_mesh_eV": -0.232}}, {"height_ang": -7.66, "segregation_energy_eV": {"r2SCAN": 0.036}, "r2SCAN": {"without_the_guest": {"neighbours_ang": "3 Ru at 2.635, 2 Ru at 2.644, 1 Ru at 2.652, 4 Ru at 2.704, 2 Ru at 2.709", "bader_charge_e": 0.0}, "neighbours_ang": "3 Ru at 2.663, 2 Ru at 2.674, 1 Ru at 2.681, 6 Ru at 2.727", "move_off_the_site_ang": 0.0, "bader_charge_e": 0.44, "segregation_on_the_coarser_mesh_eV": 0.027}}, {"height_ang": -8.18, "role": "the reference", "stands_at_eV": 0.0, "r2SCAN": {"without_the_guest": {"neighbours_ang": "4 Ru at 2.637, 2 Ru at 2.654, 2 Ru at 2.697, 2 Ru at 2.704, 2 Ru at 2.709", "bader_charge_e": 0.0}, "neighbours_ang": "2 Ru at 2.665, 2 Ru at 2.671, 2 Ru at 2.681, 2 Ru at 2.720, 4 Ru at 2.730", "move_off_the_site_ang": 0.0, "bader_charge_e": 0.43}}], "relaxation_volume_at_the_reference_from_the_cell's_pressure_r2SCAN_ang3": 0.8, "clean_fault_r2SCAN": {"energy_mJ_per_m2": 981, "expansion_along_the_normal_ang": 0.09, "volume_for_each_site_ang3": 13.57}, "perfect_crystal_r2SCAN": {"space_group": "P6_3/mmc (194)", "unstrained_cell_to_which_the_indices_refer": {"a_ang": 2.704, "b_ang": 2.704, "c_ang": 4.263, "alpha": 90.0, "beta": 90.0, "gamma": 120.0}, "bulk_modulus_at_fixed_shape_and_sites_GPa": 338}, "structures_r2SCAN": {"about": "The atoms are those nearest the guest, in Å from it, with z along the fault's normal.", "cell_ang": [[8.113, -6.333, 0.0], [8.113, 6.333, 0.0], [0.0, 0.0, 34.85]], "at_a_height_of_0.0_ang": ["Ga 0.000 0.000 0.000", "Ru -1.349 -0.945 -1.935", "Ru -1.349 -0.945 1.935", "Ru 1.349 -0.945 -1.935", "Ru 1.349 -0.945 1.935", "Ru -1.359 1.788 -1.326", "Ru -1.359 1.788 1.326", "Ru 1.359 1.788 -1.326", "Ru 1.359 1.788 1.326", "Ru 0.000 -2.679 0.000", "Ru 2.776 -0.064 0.000", "Ru -2.776 -0.064 0.000", "Ru 0.000 0.802 -3.428", "Ru 0.000 0.802 3.428", "Ru 0.000 3.681 0.000", "Ru 2.686 -2.652 0.000", "Ru -2.686 -2.652 0.000", "Ru 0.000 -2.933 -2.890", "Ru 0.000 -2.933 2.890", "Ru -2.700 0.808 -3.444", "Ru -2.700 0.808 3.444", "Ru 2.700 0.808 -3.444", "Ru 2.700 0.808 3.444", "Ru 0.000 3.388 -2.915", "Ru 0.000 3.388 2.915", "Ru -2.708 3.676 0.000", "Ru 2.708 3.676 0.000", "Ru 4.064 -0.957 -1.963", "Ru 4.064 -0.957 1.963", "Ru -4.064 -0.957 -1.963"], "at_the_reference": ["Ga 0.000 0.000 0.000", "Ru 0.000 -0.298 -2.648", "Ru 0.000 2.610 0.541", "Ru -1.355 0.879 2.127", "Ru 1.355 0.879 2.127", "Ru 1.356 -2.040 -1.090", "Ru -1.356 -2.040 -1.090", "Ru 1.355 -1.757 1.573", "Ru -1.355 -1.757 1.573", "Ru 2.729 0.006 -0.004", "Ru -2.729 0.006 -0.004", "Ru -1.370 1.740 -1.595", "Ru 1.370 1.740 -1.595", "Ru 0.000 -0.868 3.648", "Ru -2.703 2.586 0.520", "Ru 2.703 2.586 0.520", "Ru 2.704 -0.281 -2.624", "Ru -2.704 -0.281 -2.624", "Ru 0.000 -3.749 0.520", "Ru 0.000 2.864 3.147", "Ru 0.000 -2.865 -3.156", "Ru 2.704 -0.866 3.652", "Ru -2.704 -0.866 3.652", "Ru -1.352 4.319 -1.063", "Ru 1.352 4.319 -1.063", "Ru 2.705 -3.748 0.519", "Ru -2.705 -3.748 0.519", "Ru -4.060 0.859 2.104", "Ru 4.060 0.859 2.104", "Ru 4.057 -2.021 -1.069"]}, "notes_on_the_results": {"doubts": ["The two farthest sites differ by 0.036 eV, or 6% of the largest energy near the fault, so the reference is that uncertain."]}, "run_times": ["r²SCAN relaxation of the perfect crystal, in the DFT code (2 atoms): 19 s on 8 vCPUs (AMD EPYC).", "a search of a boundary's structures on the learned potential PET-MAD (44 atoms): 78 s on 16 vCPUs (AMD EPYC).", "r²SCAN relaxation of a fault, with single points of it and of the perfect crystal, in the DFT code (44 atoms): 1,285 s on 16 vCPUs (AMD EPYC).", "a search of a guest's sites and forms on the learned potential PET-MAD (264 atoms): 69 s on 16 vCPUs (Intel Xeon).", "r²SCAN runs of the wide cell without a guest, in the DFT code, 2 runs (264 atoms): 497 to 813 s each on 16 vCPUs (AMD EPYC, Intel Xeon).", "r²SCAN relaxation and single point of a guest at one site, in the DFT code, 5 runs (264 atoms): 163 to 190 s each on one H200.", "PBEsol search for the perfect crystal's volume, in the DFT code (2 atoms): 7 s on 8 vCPUs (AMD EPYC).", "PBEsol single points on r²SCAN's structures, in the DFT code, 3 runs (264 atoms): 1,177 to 3,111 s each on 32 vCPUs (AMD EPYC, Intel Xeon).", "RPBE search for the perfect crystal's volume, in the DFT code (2 atoms): 9 s on 8 vCPUs (AMD EPYC).", "RPBE single points on r²SCAN's structures, in the DFT code, 3 runs (264 atoms): 1,830 to 3,195 s each on 32 vCPUs (AMD EPYC, Intel Xeon)."]}